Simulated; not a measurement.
{"reaction": "MoCp2Cl2 + Al(CH3)3 → Mo(CH3)CpCl2 + Al(CH3)2Cp", "what": "Exchange of ligands in the gas: Cp on Mo changes places with CH3 on the Al of Al(CH3)3.", "abbreviations": {"Cp": "cyclopentadienyl, C5H5"}, "about": "One reaction of two uncharged molecules in the gas. The first is a precursor for atomic layer or chemical vapour deposition, a fragment of one or the product of its earlier exchanges, and the other a co-reactant, etchant, by-product or radical that it may meet. Such reactions run where doses overlap, and are only analogues of those on a surface. The reaction was listed by rule, so the same pair may react faster in another way, and its molecules may never have been made. Each is taken as a monomer, though some, such as BH3 and many of Al's, dimerise. Formulas show which atoms are joined, and no multiple bonds.", "method": {"program": "PySCF 2.15.1, in Gaussian basis sets with density fitting. Elements beyond Kr have scalar-relativistic core potentials, and lighter ones no relativity.", "search": "The learned potential OrbMol-v2 searched each molecule's shapes, conformers and spins. It sought the path from random guesses with the bonds half made, and by drawing the free molecules together, and followed each saddle down on both sides. Isomers of one complex are taken to interconvert freely.", "structures": "The lowest few forms of each molecule and the lowest path's saddles were relaxed in ωB97X-D3(BJ), in def2-TZVP with def2-SVP on C and H. So were that path's intermediates, and the reactants' complex and the deepest one where the potential binds them by over 34 kJ/mol, in one whole spin. That functional also gave the harmonic vibrations (by finite differences), the dipoles, the Mayer bond orders and the Hirshfeld charges, whose free atoms are spherical, spin-restricted Hartree–Fock ones.", "energies": "Single points on those structures in def2-TZVPD, with no counterpoise correction. ωB97M-V is the main method, and each molecule has the spin that is lowest in it. Open shells are unrestricted, and so is a singlet saddle, pair's complex or molecule with a partly filled d shell, where ωB97X-D3(BJ) finds that lower. Those states were tested for stability only in that functional, from which the others start. The d⁰ molecules of Cr, Ru and Os were tested too, unless a doubt says otherwise, but are taken as open shells only where all four functionals prefer that by 8 kJ/mol or more, since exact exchange favours it. Other singlet molecules are restricted and untested. r²SCAN has no exact exchange, and usually puts barriers too low. Spin–orbit coupling is left out, but for the levels of free O, OH and halogen atoms, which are from separate first-order PBE0 runs in our DFT code.", "thermal_terms": "Ideal gases at 1 bar, of rigid rotors with unscaled harmonic vibrations, each in one conformer. The entropy of modes under about 100 cm⁻¹ is damped by Grimme's formula. All the methods share these terms.", "rates": "Transition-state theory from the free reactants over each saddle, with Eckart's tunnelling. That is in series with their meeting, as hard spheres 5 Å across, and with the products' parting, by detailed balance with such a meeting (or for a single product, with its falling apart at kT/h). They're forward rates, in the limit of high pressure, with any complex in a steady state. An error of 10 kJ/mol changes one eightfold at 300 °C. The shared entropies' error can be tenfold too, and isn't in the spread."}, "known_errors": ["Against measurements on small molecules, ωB97M-V missed three of our five marks. Its reaction enthalpies are off by 7 kJ/mol on average (8%) in 27 cases with no transition metal, which passed, and by 20 (24%) in 14 with one, which missed. Its 16 rates of abstraction are off threefold on average, which passed. Its 12 other rates are off twentyfold, and their changes between like cases by 106%, which missed. The worst are its only two of transition metals: Ti(NMe2)4 with NH3 is ten million times too slow, for no known reason, and Fe(CO)4 with H2, which changes spin, 20,000 times too fast. Its 20 activation energies are off by 7 kJ/mol (42%), which missed. In that order CCSD(T), which lacks that Ti case, is off by 6%, 16%, elevenfold, eightfold and 21%. Four more cases have no calculated rate. Nearly all the rates are of silanes and germanes, and none is of Mo, W, Ru, Rh or Ir, nor of an exchange between centres, a silylation, an addition to an oxo or a transfer of O.", "In 47 random cases with a rate, most of them small, a separate search from other random starts gave one over ten times higher in 1 (2%), by 300,000 times, and over ten times lower in 2.", "DFT refines only the potential's lowest saddle for a stage, unless that fails. "], "molecules": {"MoCp2Cl2": {"spin": "singlet", "reacting_bonds": ["Mo–C 2.22 Å, order 0.61; summed over that group's 5 donor atoms, 2.61"], "charges_e": ["Mo +0.50"], "dipole_D": 7.45, "symmetry_number": 1}, "Al(CH3)3": {"spin": "singlet", "reacting_bonds": ["Al–C 1.96 Å, order 1.05"], "dipole_D": 0.01, "symmetry_number": 6}, "Mo(CH3)CpCl2": {"spin": "triplet", "other_spins_over_it_kJ_mol": {"singlet, as one determinant that mixes spins (⟨S²⟩ is 0.81 in ωB97M-V), so the pure spin's gap can be twice this": {"ωB97M-V": 26.6, "PW6B95-D3(BJ)": 20.4, "PBE0-D3(BJ)": 23.1, "r²SCAN-D4": 24.4}}, "reacting_bonds": ["Mo–C 2.11 Å, order 1.10"], "charges_e": ["Mo +0.55"], "dipole_D": 5.78, "symmetry_number": 1}, "Al(CH3)2Cp": {"spin": "singlet", "reacting_bonds": ["Al–C 2.26 Å, order 0.42; summed over that group's 5 donor atoms, 1.88"], "charges_e": ["Al +0.50"], "dipole_D": 0.93, "symmetry_number": 1}}, "reaction_enthalpy_at_298_K_kJ_mol": {"ωB97M-V": 78.1, "PW6B95-D3(BJ)": 81.0, "PBE0-D3(BJ)": 66.7, "r²SCAN-D4": 52.1, "range": "28.9 kJ/mol, 42% of their mean size", "signs": "agree"}, "of_which_zero_point_kJ_mol": -3.8, "ωB97M-V_reaction_free_energy_at_1_bar_kJ_mol": {"100 °C": 66.7, "200 °C": 63.8, "300 °C": 60.9, "400 °C": 58.0}, "paths": [{"whole_spin": "singlet", "tries": 176, "path": "The lowest found. A lower one may exist.", "stages": [{"saddle_between": "the reactants' complex and an intermediate with both the old and the new bonds, by descents in DFT", "imaginary_mode_cm-1": "83i", "enthalpy_over_the_free_reactants_at_298_K_kJ_mol": {"ωB97M-V": 139.2, "PW6B95-D3(BJ)": 137.8, "PBE0-D3(BJ)": 128.1, "r²SCAN-D4": 115.0, "range": "24.2 kJ/mol, 19% of their mean size", "signs": "agree"}, "of_which_zero_point_kJ_mol": 1.0, "entropy_at_298_K_J_mol_K": -202.2, "parting": ["Mo–C 2.21 Å, order 0.81; summed over that group's 5 donor atoms, 0.99", "Al–C 1.97 Å, order 0.96"], "forming": ["Mo–C 2.75 Å, order 0.23", "Al–C 2.42 Å, order 0.29; summed over that group's 5 donor atoms, 0.52"], "other_bonds_between_the_two": ["Mo–H 2.01 Å, order 0.16"], "charge_on_the_first_reactants_atoms_e": 0.17, "structure_Å": "Mo 0.00 0.00 0.00; C 0.29 1.03 -1.90; H 1.31 1.26 -2.20; C -0.42 -0.19 -2.13; H -0.06 -1.05 -2.68; C -1.71 -0.05 -1.50; H -2.48 -0.81 -1.45; C -1.81 1.26 -0.96; H -2.65 1.66 -0.41; C -0.59 1.92 -1.19; H -0.33 2.91 -0.82; C -1.47 -1.17 3.43; H -1.24 -1.85 4.25; C -0.62 -0.30 2.82; H 0.42 -0.13 3.08; C -1.33 0.41 1.72; H -1.27 1.51 1.79; C -2.71 -0.11 1.80; H -3.55 0.24 1.20; C -2.79 -1.04 2.80; H -3.71 -1.52 3.16; Cl 1.30 1.72 1.01; Cl 1.96 -1.20 0.20; Al -2.81 -2.61 0.96; C -0.93 -2.56 0.34; H -0.70 -3.51 -0.18; H -0.54 -1.88 -0.46; H -0.25 -2.55 1.19; C -4.35 -2.18 -0.19; H -5.27 -2.26 0.41; H -4.38 -1.19 -0.68; H -4.45 -2.94 -0.99; C -3.09 -4.14 2.17; H -2.30 -4.23 2.93; H -4.06 -4.10 2.70; H -3.09 -5.08 1.59"}, {"saddle_between": "an intermediate with both the old and the new bonds and the products' complex, by descents in DFT", "imaginary_mode_cm-1": "95i", "enthalpy_over_the_free_reactants_at_298_K_kJ_mol": {"ωB97M-V": 147.7, "PW6B95-D3(BJ)": 145.8, "PBE0-D3(BJ)": 130.5, "r²SCAN-D4": 120.8, "range": "26.9 kJ/mol, 20% of their mean size", "signs": "agree"}, "of_which_zero_point_kJ_mol": 1.2, "entropy_at_298_K_J_mol_K": -197.2, "parting": ["Mo–C 2.54 Å, order 0.35; summed over that group's 5 donor atoms, 0.43", "Al–C 2.53 Å, order 0.26"], "forming": ["Mo–C 2.16 Å, order 0.96", "Al–C 2.20 Å, order 0.45; summed over that group's 5 donor atoms, 1.11"], "charge_on_the_first_reactants_atoms_e": -0.01, "spin_on_them": -0.01, "structure_Å": "Mo 0.00 0.00 0.00; C 2.09 2.40 -3.30; H 2.78 2.48 -4.14; C 2.27 1.55 -2.17; H 3.15 0.91 -1.99; C 1.23 1.84 -1.24; H 1.33 1.71 -0.15; C 0.42 2.87 -1.81; H -0.46 3.29 -1.34; C 0.94 3.20 -3.06; H 0.51 3.92 -3.76; C 0.30 -0.82 2.05; H -0.47 -0.61 2.79; C 1.42 0.02 1.73; H 1.67 0.96 2.21; C 2.12 -0.60 0.65; H 3.01 -0.21 0.16; C 1.47 -1.83 0.34; H 1.76 -2.52 -0.44; C 0.35 -1.95 1.18; H -0.39 -2.75 1.14; Cl -1.13 1.87 0.89; Cl -2.16 -0.91 -0.23; Al 1.15 0.49 -3.84; C -0.54 0.86 -4.72; H -1.26 1.39 -4.08; H -1.02 -0.07 -5.08; H -0.36 1.50 -5.61; C 0.21 -0.91 -1.95; H -0.44 -0.24 -2.54; H -0.22 -1.91 -2.07; H 1.26 -0.95 -2.30; C 2.49 -0.70 -4.64; H 2.93 -0.23 -5.53; H 3.32 -0.95 -3.96; H 2.03 -1.65 -4.97"}], "lowest_complexes_found": [{"what": "the reactants' complex", "enthalpy_over_the_free_reactants_at_298_K_kJ_mol": {"ωB97M-V": -90.1, "PW6B95-D3(BJ)": -91.0, "PBE0-D3(BJ)": -87.3, "r²SCAN-D4": -84.9, "range": "6.1 kJ/mol, 7% of their mean size", "signs": "agree"}, "entropy_at_298_K_J_mol_K": -191.8, "parting": ["Mo–C 2.22 Å, order 0.62; summed over that group's 5 donor atoms, 2.67", "Al–C 1.99 Å, order 0.99"], "forming": ["Mo–C 4.22 Å, order 0.00", "Al–C 3.73 Å, order 0.00"], "other_bonds_between_the_two": ["Cl–Al 2.39 Å, order 0.50"], "charge_on_the_first_reactants_atoms_e": 0.35}, {"what": "an intermediate with both the old and the new bonds", "enthalpy_over_the_free_reactants_at_298_K_kJ_mol": {"ωB97M-V": 105.2, "PW6B95-D3(BJ)": 106.8, "PBE0-D3(BJ)": 91.2, "r²SCAN-D4": 85.4, "range": "21.4 kJ/mol, 22% of their mean size", "signs": "agree"}, "entropy_at_298_K_J_mol_K": -190.9, "parting": ["Mo–C 2.49 Å, order 0.43; summed over that group's 5 donor atoms, 0.67", "Al–C 2.34 Å, order 0.35"], "forming": ["Mo–C 2.18 Å, order 0.92", "Al–C 2.08 Å, order 0.63; summed over that group's 5 donor atoms, 0.81"], "charge_on_the_first_reactants_atoms_e": 0.0, "spin_on_them": 0.01}]}, {"whole_spin": "triplet", "tries": 216, "path": "The lowest found, which DFT didn't confirm whole, so it has no rate. A lower one may exist.", "stages": [{"no_saddle_in_DFT": "The potential has one between the reactants' complex and an intermediate with both the old and the new bonds. Its run crashed, or ran out of time or memory."}, {"imaginary_mode_cm-1": "80i", "enthalpy_over_the_free_reactants_at_298_K_kJ_mol": {"ωB97M-V": 101.8, "PW6B95-D3(BJ)": 102.4, "PBE0-D3(BJ)": 91.0, "r²SCAN-D4": 81.5, "range": "20.9 kJ/mol, 22% of their mean size", "signs": "agree"}, "of_which_zero_point_kJ_mol": 4.9, "entropy_at_298_K_J_mol_K": -208.0, "parting": ["Mo–C 2.32 Å, order 0.62; summed over that group's 5 donor atoms, 0.69", "Al–C 2.20 Å, order 0.41"], "forming": ["Mo–C 2.27 Å, order 0.80", "Al–C 2.28 Å, order 0.34; summed over that group's 5 donor atoms, 0.75"], "other_bonds_between_the_two": ["Mo–Al 2.89 Å, order 0.16"], "charge_on_the_first_reactants_atoms_e": 0.1, "spin_on_them": 1.89, "structure_Å": "Mo 0.00 0.00 0.00; C -3.33 0.52 0.15; H -3.54 -0.20 0.95; C -4.22 1.07 -0.73; H -5.27 0.79 -0.84; C -3.54 2.10 -1.50; H -4.00 2.68 -2.30; C -2.25 2.17 -1.09; H -1.49 2.84 -1.49; C -2.00 1.17 -0.04; H -1.66 1.57 0.93; C 1.33 1.69 -0.92; H 1.15 2.04 -1.93; C 0.76 2.24 0.27; H 0.07 3.08 0.31; C 1.25 1.50 1.37; H 0.95 1.63 2.41; C 2.11 0.48 0.88; H 2.59 -0.29 1.47; C 2.17 0.61 -0.54; H 2.74 -0.04 -1.20; Cl 0.78 -2.22 -0.16; Cl -0.92 -0.66 2.09; Al -2.38 -0.88 -1.38; C -0.38 -0.43 -2.20; H 0.69 -0.52 -2.38; H -0.72 -1.41 -2.59; H -0.77 0.37 -2.84; C -2.59 -2.59 -0.48; H -2.19 -2.63 0.54; H -2.08 -3.39 -1.06; H -3.66 -2.84 -0.45; C -3.30 -0.68 -3.10; H -3.14 0.29 -3.62; H -4.39 -0.80 -2.98; H -2.96 -1.47 -3.79"}]}], "rates": {"whole_spin": "singlet", "caution": "Some of these results are doubtful; see the notes after them.", "°C": [100, 200, 300, 400], "log10_rate_constant_cm3_per_molecule_and_s": {"ωB97M-V": [-37.4, -32.9, -29.9, -27.8], "PW6B95-D3(BJ)": [-37.2, -32.7, -29.7, -27.6], "PBE0-D3(BJ)": [-35.2, -31.2, -28.5, -26.6], "r²SCAN-D4": [-33.7, -30.0, -27.5, -25.7], "range": [3.7, 2.9, 2.4, 2.1]}, "ωB97M-V_log10_chance_per_collision": [-27.9, -23.4, -20.4, -18.3], "ωB97M-V_limited_at_300_°C_by": "a saddle", "ωB97M-V_tunnelling_factor_at_the_highest_saddle": [1.0, 1.0, 1.0, 1.0], "notes_on_the_results": {"caution": ["The triplet path has no rate, and may lie lower, so the real rate may be far higher than the one given."]}}, "doubts": ["Some of these results are doubtful; see the notes after them."], "notes_on_the_results": {"doubts": ["The singlet saddle mixes spins (⟨S²⟩ is 0.54 in ωB97M-V, for 0), so one determinant describes it poorly, and nothing was projected out.", "A complex mixes spins (⟨S²⟩ is 0.86 in ωB97M-V, for 0), so one determinant describes it poorly, and nothing was projected out.", "The rate is the singlet path's, which the products in their lowest spins can reach only by a change of spin. That crossing wasn't calculated, and can make it far slower, unless they can first form in that spin at little cost.", "The triplet path has no rate, and may lie lower, so the real rate may be far higher than the one given."]}, "run_times": ["search over shapes, conformers and spins, with the learned potential OrbMol-v2, 4 runs (13 to 23 atoms): 26 to 329 s each on 4 vCPUs (AMD EPYC, Intel Xeon).", "ωB97X-D3(BJ) relaxations and vibrations, and single points in four functionals, in PySCF (23 atoms): 3,498 s on 16 vCPUs (Intel Xeon).", "ωB97X-D3(BJ) relaxations and vibrations, and single points in four functionals, in PySCF (13 atoms): 320 s on 4 vCPUs (AMD EPYC).", "ωB97X-D3(BJ) relaxations and vibrations, and single points in four functionals, in PySCF, 2 runs (17 to 19 atoms): 802 to 4,266 s each on 8 vCPUs (AMD EPYC).", "search for a reaction's path, with the learned potential OrbMol-v2, 4 runs (36 atoms): 1,708 to 3,392 s each on 16 vCPUs (AMD EPYC, Intel Xeon).", "ωB97X-D3(BJ) saddle search and vibrations, and single points in four functionals, in PySCF, 3 runs (36 atoms): 9,648 to 35,350 s each on 32 vCPUs (AMD EPYC).", "ωB97X-D3(BJ) relaxation of a complex, its vibrations, and single points in four functionals, in PySCF, 2 runs (36 atoms): 5,891 to 11,440 s each on 32 vCPUs (AMD EPYC).", "a saddle search in PySCF, with no result as it passed its time limit: 60,004 s on 32 vCPUs (AMD EPYC).", "a saddle search in PySCF, with no result as it passed its time limit: 60,004 s on 60 vCPUs (Intel Xeon)."]}